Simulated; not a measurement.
{"series": "Adsorption of the methylchlorosilanes on fluorinated monoclinic ZrO₂(-111), with 18.0 F per nm²", "what_changes": "the number of Cl", "about": "These values are gathered from the members' own records, and the series may have further members that aren't given here. A pair of members is compared in the methods that have both. The methods disagree on it if two put it in opposite orders, each by more than any stated margin, and it's otherwise too close to tell if one is within that margin. Signs are counted likewise. A percentage is null where the mean size is within the margin. Agreement between methods doesn't show that they're right.", "quantities": [{"quantity": "adsorption energy, in eV", "methods_and_checks": ["Plane-wave PAW DFT, with one adsorbate in a periodic slab's cell. A learned potential proposed the poses, r²SCAN+rVV10 relaxed the best, and the other functionals took its lowest structure, which they relaxed again on metals and left as it was elsewhere, so another form may be lower in them. Each value is for the lowest structure found in which the adsorbate stays whole, counted from the clean slab and the free adsorbate, and is negative for binding. A member that reacted in every start, or in effect in its lowest structure, is missing. Reactions weren't searched for and no barrier was calculated, so a member with no remark on a lower product may be only metastable too. Members can also differ in their cell, as each one's coverage shows, and unlike surfaces in their slab's thickness and in how fully they're ended."], "members": [{"member": "SiMe4", "note": "0.8 per nm²; H partly bonded to the surface's Zr at 2.73 Å; counted from a metastable form of the clean slab; its class is unchecked against measurements", "r²SCAN+rVV10": -0.43, "rev-vdW-DF2": -0.32, "RPBE-D3": -0.35, "HSE06-D3": -0.52, "ωB97M-V": -0.46}, {"member": "SiMe3Cl", "note": "0.8 per nm²; Cl bonded to the surface's Zr at 3.03 Å, with 1 Zr–F bond of the slab opened; counted from a metastable form of the clean slab; its class is unchecked against measurements", "r²SCAN+rVV10": -0.64, "rev-vdW-DF2": -0.53, "RPBE-D3": -0.44, "HSE06-D3": -0.81, "ωB97M-V": -0.7}, {"member": "SiCl4", "note": "0.8 per nm²; no bond to the surface; counted from a metastable form of the clean slab; its class is unchecked against measurements", "r²SCAN+rVV10": -0.46, "rev-vdW-DF2": -0.35, "RPBE-D3": -0.37, "HSE06-D3": -0.59, "ωB97M-V": -0.5}], "agreement": {"margin": 0.05, "all methods": {"on_each_member's_sign": {"agree": 3, "disagree": 0}, "on_each_pair's_order": {"agree": 2, "disagree": 0, "too_close_to_tell": 1}}, "rev-vdW-DF2 against r²SCAN+rVV10": {"on_each_member's_sign": {"agree": 3, "disagree": 0}, "on_each_pair's_order": {"agree": 2, "disagree": 0, "too_close_to_tell": 1}, "mean_difference": 0.11, "mean_absolute_difference_as_percent_of_the_mean_size": 21.6, "mean_absolute_difference_in_changes_between_members_as_percent_of_their_mean_size": 0.0}, "RPBE-D3 against r²SCAN+rVV10": {"on_each_member's_sign": {"agree": 3, "disagree": 0}, "on_each_pair's_order": {"agree": 2, "disagree": 0, "too_close_to_tell": 1}, "mean_difference": 0.123, "mean_absolute_difference_as_percent_of_the_mean_size": 24.2, "mean_absolute_difference_in_changes_between_members_as_percent_of_their_mean_size": 57.1}, "HSE06-D3 against r²SCAN+rVV10": {"on_each_member's_sign": {"agree": 3, "disagree": 0}, "on_each_pair's_order": {"agree": 2, "disagree": 0, "too_close_to_tell": 1}, "mean_difference": -0.13, "mean_absolute_difference_as_percent_of_the_mean_size": 25.5, "mean_absolute_difference_in_changes_between_members_as_percent_of_their_mean_size": 38.1}, "ωB97M-V against r²SCAN+rVV10": {"on_each_member's_sign": {"agree": 3, "disagree": 0}, "on_each_pair's_order": {"agree": 2, "disagree": 0, "too_close_to_tell": 1}, "mean_difference": -0.0433, "mean_absolute_difference_as_percent_of_the_mean_size": 8.5, "mean_absolute_difference_in_changes_between_members_as_percent_of_their_mean_size": 14.3}}}]}